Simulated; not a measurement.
{"series": "On bare α-Al₂O₃(0001), HL hands one L to one Al atom, while the rest of it bonds to an O atom", "what_changes": "the ligand L", "about": "These values are gathered from the members' own records, and the series may have further members that aren't given here. A pair of members is compared in the methods that have both. The methods disagree on it if two put it in opposite orders, each by more than any stated margin, and it's otherwise too close to tell if one is within that margin. Signs are counted likewise. A percentage is null where the mean size is within the margin. Agreement between methods doesn't show that they're right.", "quantities": [{"quantity": "the adsorption energy, in eV", "methods_and_checks": ["A model of a step in thermal atomic layer etching. Materials and reagents are varied systematically, so this pair needn't be a known or workable etch. A star marks what is bound to the surface. Each gas is the one written molecule, though some would condense or form dimers, as those of Al and Ga do strongly. Plane-wave PAW DFT on slabs in the DFT code, with no zero-point terms. A learned potential proposed the structures, r²SCAN+rVV10 converged them, and any other method is a single point on those. This sort of step hasn't been checked against measurements on surfaces. RPBE has no dispersion term, so can put a state that dispersion binds, as it does a large adsorbed molecule, far too high. The methods' agreement is therefore also counted without it. A search with twice the effort and another seed led DFT to a highest saddle or a product over 0.1 eV lower in 8 of 28 repeated cases (by up to 1.19 eV), and to another sort of outcome in 3. On bare oxides alone, it found a lower one in 4 of 7."], "members": [{"member": "acac", "note": "O* + Hacac → O–H* + acac*. acac is acetylacetonate.", "r²SCAN+rVV10": -2.11, "HSE06-D3(BJ)": -2.15, "rev-vdW-DF2": -1.85, "RPBE": -0.61, "ωB97M-V": -2.16}, {"member": "acnac", "note": "O* + Hacnac → O–H* + acnac*. acnac is 4-iminopent-2-en-2-olate.", "r²SCAN+rVV10": -2.55, "HSE06-D3(BJ)": -2.68, "rev-vdW-DF2": -2.28, "RPBE": -1.15, "ωB97M-V": -2.55}], "agreement": {"margin": 0.03, "all methods but RPBE": {"on_each_member's_sign": {"agree": 2, "disagree": 0}, "on_each_pair's_order": {"agree": 1, "disagree": 0}}, "all methods": {"on_each_member's_sign": {"agree": 2, "disagree": 0}, "on_each_pair's_order": {"agree": 1, "disagree": 0}}, "HSE06-D3(BJ) against r²SCAN+rVV10": {"on_each_member's_sign": {"agree": 2, "disagree": 0}, "on_each_pair's_order": {"agree": 1, "disagree": 0}, "mean_difference": -0.085, "mean_absolute_difference_as_percent_of_the_mean_size": 3.6, "mean_absolute_difference_in_changes_between_members_as_percent_of_their_mean_size": 20.5}, "rev-vdW-DF2 against r²SCAN+rVV10": {"on_each_member's_sign": {"agree": 2, "disagree": 0}, "on_each_pair's_order": {"agree": 1, "disagree": 0}, "mean_difference": 0.265, "mean_absolute_difference_as_percent_of_the_mean_size": 11.4, "mean_absolute_difference_in_changes_between_members_as_percent_of_their_mean_size": 2.3}, "ωB97M-V against r²SCAN+rVV10": {"on_each_member's_sign": {"agree": 2, "disagree": 0}, "on_each_pair's_order": {"agree": 1, "disagree": 0}, "mean_difference": -0.025, "mean_absolute_difference_as_percent_of_the_mean_size": 1.1, "mean_absolute_difference_in_changes_between_members_as_percent_of_their_mean_size": 11.4}, "RPBE against r²SCAN+rVV10": {"on_each_member's_sign": {"agree": 2, "disagree": 0}, "on_each_pair's_order": {"agree": 1, "disagree": 0}, "mean_difference": 1.45, "mean_absolute_difference_as_percent_of_the_mean_size": 62.2, "mean_absolute_difference_in_changes_between_members_as_percent_of_their_mean_size": 22.7}}}, {"quantity": "the reaction energy, in eV", "methods_and_checks": ["A model of a step in thermal atomic layer etching. Materials and reagents are varied systematically, so this pair needn't be a known or workable etch. A star marks what is bound to the surface. Each gas is the one written molecule, though some would condense or form dimers, as those of Al and Ga do strongly. Plane-wave PAW DFT on slabs in the DFT code, with no zero-point terms. A learned potential proposed the structures, r²SCAN+rVV10 converged them, and any other method is a single point on those. This sort of step hasn't been checked against measurements on surfaces. RPBE has no dispersion term, so can put a state that dispersion binds, as it does a large adsorbed molecule, far too high. The methods' agreement is therefore also counted without it. A search with twice the effort and another seed led DFT to a highest saddle or a product over 0.1 eV lower in 8 of 28 repeated cases (by up to 1.19 eV), and to another sort of outcome in 3. On bare oxides alone, it found a lower one in 4 of 7."], "members": [{"member": "acac", "note": "O* + Hacac → O–H* + acac*. acac is acetylacetonate. The surface after is in the lowest form that was found with the ligand on that atom, and not the path's own. The surface's own O may have changed sites or bonds in it.", "r²SCAN+rVV10": -3.4, "rev-vdW-DF2": -3.04, "RPBE": -1.83, "HSE06-D3(BJ)": -3.41, "ωB97M-V": -3.42}, {"member": "acnac", "note": "O* + Hacnac → O–H* + acnac*. acnac is 4-iminopent-2-en-2-olate. The surface after is in the lowest form that was found with the ligand on that atom, and not the path's own. The surface's own O may have changed sites or bonds in it.", "r²SCAN+rVV10": -3.15, "rev-vdW-DF2": -2.78, "RPBE": -1.54, "HSE06-D3(BJ)": -3.21, "ωB97M-V": -3.14}, {"member": "hfac", "note": "O* + Hhfac → O–H* + hfac*. hfac is hexafluoroacetylacetonate. The surface after is in the lowest form that was found with the ligand on that atom, and not the path's own. The surface's own O may have changed sites or bonds in it. Its own record lists a doubt.", "r²SCAN+rVV10": -3.11, "rev-vdW-DF2": -2.71, "RPBE": -1.6, "HSE06-D3(BJ)": -3.02, "ωB97M-V": -3.04}], "agreement": {"margin": 0.03, "all methods but RPBE": {"on_each_member's_sign": {"agree": 3, "disagree": 0}, "on_each_pair's_order": {"agree": 3, "disagree": 0}}, "all methods": {"on_each_member's_sign": {"agree": 3, "disagree": 0}, "on_each_pair's_order": {"agree": 2, "disagree": 1}}, "rev-vdW-DF2 against r²SCAN+rVV10": {"on_each_member's_sign": {"agree": 3, "disagree": 0}, "on_each_pair's_order": {"agree": 3, "disagree": 0}, "mean_difference": 0.377, "mean_absolute_difference_as_percent_of_the_mean_size": 11.7, "mean_absolute_difference_in_changes_between_members_as_percent_of_their_mean_size": 13.8}, "HSE06-D3(BJ) against r²SCAN+rVV10": {"on_each_member's_sign": {"agree": 3, "disagree": 0}, "on_each_pair's_order": {"agree": 3, "disagree": 0}, "mean_difference": 0.00667, "mean_absolute_difference_as_percent_of_the_mean_size": 1.7, "mean_absolute_difference_in_changes_between_members_as_percent_of_their_mean_size": 51.7}, "ωB97M-V against r²SCAN+rVV10": {"on_each_member's_sign": {"agree": 3, "disagree": 0}, "on_each_pair's_order": {"agree": 3, "disagree": 0}, "mean_difference": 0.02, "mean_absolute_difference_as_percent_of_the_mean_size": 1.0, "mean_absolute_difference_in_changes_between_members_as_percent_of_their_mean_size": 31.0}, "RPBE against r²SCAN+rVV10": {"on_each_member's_sign": {"agree": 3, "disagree": 0}, "on_each_pair's_order": {"agree": 2, "disagree": 1}, "mean_difference": 1.56, "mean_absolute_difference_as_percent_of_the_mean_size": 48.6, "mean_absolute_difference_in_changes_between_members_as_percent_of_their_mean_size": 34.5}}}]}